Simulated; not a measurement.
{"title": "Ordered monolayers of R–SO₃H (R = butyl) on bare α-Al₂O₃(0001)", "method": "Plane-wave PAW DFT in VASP 6.6.1, at 0 K with no vibrations. rev-vdW-DF2 relaxed the structures, and r²SCAN+rVV10, optB88-vdW and BEEF-vdW are single points on those. The three vdW-DFs use VASP's recommended PAW datasets at 500 eV, and r²SCAN+rVV10 harder ones at 600 eV. The single points have real-space projectors, a dipole correction and on a metal a finer mesh of k-points than the relaxations. Smearing is Gaussian, of 0.15 eV on a metal and otherwise 0.03, and energies are extrapolated to none. At each density, rigid molecules with extended chains were packed from random starts, the learned potential PET-MAD-S with D3 relaxed and varied the best of those, and DFT relaxed the lowest few. The free molecule is the lowest of up to four conformers, with its chain extended. A second search on the potential began from the lowest arrangements of the heads and their protons that it had found with ethyl tails.", "known_errors": "This kind of calculation missed our marks against measured monolayers, each of which was compared at its measured density, or else at the one with the lowest energy per molecule. For 33 layers the change of work function was off by 0.5 to 0.6 eV (69 to 87%, by the functional), mostly too negative, which is about as poor as guessing one value. Only 8 of those were measured from a clean face, and there rev-vdW-DF2 was off by 0.4 eV (56%). The tilts of 22 were off by 23° (109%), mostly too large. The thicknesses of 13 were off by 18%, and the densities of 18 by 19%, both mostly too small. The energies are unchecked. A second, harder search of 55 random layers found a packing over 0.1 eV lower for 3 of them, by up to 0.3 eV (16%). It moved their changes of work function, which depend strongly on the packing, by about 0.14 eV (12%) on average, and by up to 1.6 eV. Finer k-points moved 16 layers' energies by at most 0.02 eV (0.3% on average). The layer is a perfect crystal with at most three molecules in its cell, on a flat face. So small a cell can space the heads unevenly, which overstates a layer's crowding. A real layer has disordered chains, domains and pinholes, and may rebuild the face, as thiolates do on Cu, Ag and Au by binding adatoms. The search started from the stated form of the head, with acidic protons free to move, so another form may be lower. No barrier to forming the layer, or to its falling apart, was calculated. The energies leave out the entropy that a gas loses on binding, and any solvent, so they don't by themselves say which density forms. ", "face": {"name": "bare α-Al₂O₃(0001)", "made": "The slab was cut from the bulk crystal, with 4 Al–O₃–Al layers, of which the lowest is held. Its back is bare and relaxed. It keeps the lattice constants of r²SCAN+rVV10, and was relaxed again in each layer's own cell."}, "molecule": {"formula": "C₄H₁₀O₃S", "smiles": "OS(=O)(=O)CCCC", "R": "butyl"}, "equation": "R–SO₃H → RSO₃* + H*", "notation": "* marks what is on the face, and a negative energy is downhill from the clean face and the gas. The H* is on one of the face's anions. A tilt is from the face's normal, and the thickness runs from the clean face's highest atom to each molecule's highest, both other than H, and is averaged over the cell's molecules. The change of work function is that of the vacuum level over the face, against that under the slab. It leaves out band bending.", "layers": [{"molecules_per_nm²": 5.11, "area_per_molecule_Å²": 19.6, "molecules_in_the_cell": 1, "k_points": "4×4", "energy_of_the_equation_per_molecule_eV": {"rev-vdW-DF2": -2.64, "r²SCAN+rVV10": -2.88, "optB88-vdW": -2.97, "BEEF-vdW": -2.14}, "energy_per_area_in_rev-vdW-DF2_eV_per_nm²": -13.5, "change_of_work_function_eV": {"rev-vdW-DF2": -2.04, "r²SCAN+rVV10": -1.99, "optB88-vdW": -2.05, "BEEF-vdW": -1.96}, "tilt_of_each_tail_degrees": [37], "thickness_Å": 7.3, "gauche_bonds_within_the_cell's_tails": 0, "each_molecule's_bonds_to_the_face_Å": ["O–Al 1.95, O–Al 2.03"], "packings_relaxed_with_the_potential": 208, "DFT's_other_packings_above_it_eV_per_molecule": [0.03, 0.11]}, {"molecules_per_nm²": 3.41, "area_per_molecule_Å²": 29.3, "molecules_in_the_cell": 2, "k_points": "2×4", "energy_of_the_equation_per_molecule_eV": {"rev-vdW-DF2": -3.16, "r²SCAN+rVV10": -3.31, "optB88-vdW": -3.47, "BEEF-vdW": -3.0}, "energy_per_area_in_rev-vdW-DF2_eV_per_nm²": -10.8, "change_of_work_function_eV": {"rev-vdW-DF2": -0.03, "r²SCAN+rVV10": 0.04, "optB88-vdW": -0.03, "BEEF-vdW": 0.04}, "tilt_of_each_tail_degrees": [54, 40], "thickness_Å": 6.6, "gauche_bonds_within_the_cell's_tails": 0, "each_molecule's_bonds_to_the_face_Å": ["O–Al 1.81", "O–Al 1.84, O–Al 1.85"], "packings_relaxed_with_the_potential": 480, "DFT's_other_packings_above_it_eV_per_molecule": [0.14, 0.15, 0.24]}, {"molecules_per_nm²": 2.56, "area_per_molecule_Å²": 39.1, "molecules_in_the_cell": 1, "k_points": "2×4", "energy_of_the_equation_per_molecule_eV": {"rev-vdW-DF2": -3.17, "r²SCAN+rVV10": -3.39, "optB88-vdW": -3.48, "BEEF-vdW": -2.75}, "energy_per_area_in_rev-vdW-DF2_eV_per_nm²": -8.1, "change_of_work_function_eV": {"rev-vdW-DF2": 0.09, "r²SCAN+rVV10": 0.16, "optB88-vdW": 0.1, "BEEF-vdW": 0.18}, "tilt_of_each_tail_degrees": [105], "thickness_Å": 4.3, "gauche_bonds_within_the_cell's_tails": 0, "each_molecule's_bonds_to_the_face_Å": ["O–Al 1.80"], "packings_relaxed_with_the_potential": 232, "DFT's_other_packings_above_it_eV_per_molecule": [0.06, 0.09]}], "between_the_densities": {"molecules_per_nm²_with_the_lowest_energy_per_molecule": {"rev-vdW-DF2": 2.56, "r²SCAN+rVV10": 2.56, "optB88-vdW": 2.56, "BEEF-vdW": 3.41}, "one_density_is_within_0.05_eV_of_the_lowest_in_every_method": false, "energy_of_each_added_molecule_eV": {"from 2.56 to 3.41 per nm²": {"rev-vdW-DF2": -3.1, "r²SCAN+rVV10": -3.1, "optB88-vdW": -3.4, "BEEF-vdW": -3.8}, "from 3.41 to 5.11 per nm²": {"rev-vdW-DF2": -1.6, "r²SCAN+rVV10": -2.0, "optB88-vdW": -2.0, "BEEF-vdW": -0.4}}, "note": "An added molecule's energy is a small difference between two layers, which magnifies their errors several times."}, "structure_of_one_layer": {"molecules_per_nm²": 5.11, "cell_Å": [[4.491, -1.556, 0.0], [-0.898, 4.668, 0.0], [0.0, 0.0, 36.0]], "atoms_Å": ["Al 0.00 0.00 1.00 held", "O 2.92 -0.97 1.14 held", "O 3.87 1.45 1.14 held", "O 1.30 1.07 1.14 held", "Al 0.90 2.59 2.00 held", "Al 2.70 0.52 2.30", "O 0.62 4.05 3.30", "O -0.22 1.62 3.30", "O 2.30 2.12 3.29", "Al -0.00 -0.01 4.18", "Al 0.89 2.60 4.64", "O -0.64 3.24 5.50", "O 1.14 0.98 5.50", "O 2.23 3.58 5.51", "Al 2.71 0.48 6.42", "Al 0.05 0.09 6.79", "O 2.42 2.12 7.79", "O 1.56 -0.42 7.61", "O 4.10 0.09 7.65", "Al 0.77 2.69 8.47", "O 4.32 1.96 9.97", "S 4.05 3.33 10.53", "O 2.62 3.59 10.60", "O 4.82 4.41 9.87", "C 4.70 3.23 12.18", "C 4.61 4.55 12.94", "C 5.19 4.41 14.35", "C 5.16 5.70 15.15", "H 5.75 2.91 12.05", "H 4.13 2.42 12.67", "H 5.15 5.33 12.37", "H 3.55 4.87 13.00", "H 6.23 4.05 14.27", "H 4.64 3.62 14.90", "H 5.72 6.50 14.64", "H 5.60 5.57 16.16", "H 4.12 6.06 15.29", "H 2.80 1.59 8.52"]}, "run_times": ["rev-vdW-DF2 relaxation of a molecule in VASP, with the learned potential PET-MAD-S choosing the steps, 3 runs (18 atoms): 219 to 421 s each on 32 vCPUs (AMD EPYC, Intel Xeon).", "single points of a molecule in VASP, in rev-vdW-DF2, optB88-vdW, BEEF-vdW (18 atoms): 311 s on 32 vCPUs (AMD EPYC).", "single points of a molecule in VASP, in r²SCAN+rVV10 (18 atoms): 372 s on 32 vCPUs (AMD EPYC).", "search over packings with the learned potential PET-MAD-S and D3, 12 runs (32 to 58 atoms): 151 to 544 s each on 16 vCPUs (AMD EPYC, Intel Xeon).", "rev-vdW-DF2 relaxation in VASP, with the learned potential PET-MAD-S choosing the steps, 7 runs (20 to 40 atoms): 330 to 738 s each on 16 vCPUs (AMD EPYC, Intel Xeon).", "single points in VASP, in rev-vdW-DF2, optB88-vdW, BEEF-vdW, 3 runs (20 to 40 atoms): 416 to 807 s each on 16 vCPUs (AMD EPYC).", "single points in VASP, in r²SCAN+rVV10, 6 runs (20 to 96 atoms): 371 to 1,142 s each on 32 vCPUs (AMD EPYC, Intel Xeon).", "single points in VASP, in rev-vdW-DF2, with spin (38 atoms): 350 s on 16 vCPUs (AMD EPYC).", "search over packings with the learned potential PET-MAD-S and D3, 6 runs (84 to 96 atoms): 576 to 1,447 s each on 32 vCPUs (AMD EPYC, Intel Xeon).", "rev-vdW-DF2 relaxation in VASP, with the learned potential PET-MAD-S choosing the steps, 10 runs (58 to 96 atoms): 415 to 1,305 s each on 32 vCPUs (AMD EPYC, Intel Xeon).", "single points in VASP, in rev-vdW-DF2, optB88-vdW, BEEF-vdW, 3 runs (58 to 96 atoms): 603 to 1,261 s each on 32 vCPUs (AMD EPYC).", "single points in VASP, in rev-vdW-DF2, with spin, 2 runs (58 to 96 atoms): 450 to 734 s each on 32 vCPUs (AMD EPYC)."]}